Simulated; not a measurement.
{"film": "amorphous In–Ga–Zn oxide (In:Ga:Zn = 5:1:3)", "defect": "one H in an oxygen vacancy", "series": "Single H atoms in oxygen vacancies in amorphous In–Ga–Zn oxide (In:Ga:Zn = 5:1:3), from site to site", "method": "Plane-wave PAW DFT in our DFT code, at the one k-point (¼, ¼, ¼) and at the film's own fixed lattice. r²SCAN found the structures, with the middle of a smooth cutoff at 330 eV in the searches and then at 540 eV. HSE06, DD-PBE0 and HISS are single points at those structures, at 510 eV. DD-PBE0 has 1/ε∞ = 0.255 of exact exchange, by the film's calculated ε∞, and HISS is a double range-separated hybrid. An even number of electrons was relaxed without spin, and then tested for a lower magnetic state in r²SCAN, but in the hybrids only at saddles with a narrow gap. \"HSE06, relaxed\" is no single point, but has each structure converged again in HSE06. At each charge DFT relaxed starting structures about the site, and for a full shell that stayed there a learned potential proposed more. The lowest form at the site was taken, which needn't be the lowest in the cell. Where hops were searched, it then settled, step by step, into any lower minimum that it reaches with its electrons kept, either over less than 0.2 eV or, if that minimum is no hop away, by a way no higher than its lowest hop. Values are for the settled form unless they say otherwise. Only forms with the H on metal were searched, and a hydroxyl beside trapped electrons may lie lower. Further electrons count as the defect's if a metal within 4.2 Å of the H has a good share of them, so their trap may be a new bond beside it. Some starts at −1 moved metals or an O by 1 to 3 Å to make room for one, and how fast such a form arises is unknown. The learned potential followed up only the first round of those starts, and only where that gave a new or lower form. A hop moves an O or H by over 1.5 Å to another site, or changes what an H is bonded to. It keeps any trapped electrons at every minimum and saddle on its way, and in r²SCAN has a barrier back of at least 0.15 eV. Its barrier is r²SCAN's highest saddle over the start, with no zero-point energy or correction for images. Where it has several, those within 0.1 eV of that one were tested too, and some lower ones, as where its prefactor is large. Its rate adds the waiting time over any of them that lengthens the wait by a quarter or more in some method. An untested one may still be the slowest. A rate is along that one way, and counts no time in any minimum but the start. A hop's end may fall further. A single hop may be undone, so these aren't the activation energies of diffusion. Climbing-image nudged elastic bands (NEBs) ran towards the likeliest neighbouring minima. A saddle was sought at each hump, and any that converged was relaxed down both sides, until saddles, or NEBs with no hump, joined the two ends, or a few rounds had run. The lowest hops found are given, with each sort of end in turn. Rates are from harmonic transition-state theory with quantum modes and no thermal expansion, times Skodje and Truhlar's tunnelling factor for a parabolic barrier. A prefactor is one saddle's rate divided by exp(−barrier/kT), so it includes the zero-point energy, which the barrier leaves out. Every method's rate has r²SCAN's prefactor, in which any other mode within 15 cm⁻¹ of zero counts as 15. The modes are the whole cell's, at the lower cutoff. Structures and charges are r²SCAN's. In, Ga and Zn count as bonded to O within 2.65, 2.35 and 2.5 Å, and to H within 2.45, 2.2 and 2.25. A bond to O is broken or made if it passes that by 0.15 Å on both sides. Coordinates are in Å from the O, the vacant site, the H or the middle of two H.", "film's_making": "The film is modelled by 6 cubic, periodic and stoichiometric cells of 168 atoms, with no surface and no hydrogen of their own. A learned potential cooled each from a melt, at 10 K/ps from 1,900 to 700 K, at no pressure. 2 more of this film's cells were dropped for beginning to crystallise. r²SCAN relaxed the cells to zero pressure, though a cube keeps a shear stress of about 1 GPa, and aged them: it put a vacancy (neutral, and +2) or a proton at each O, or a hydride beside each metal atom, relaxed, undid that and relaxed again, and kept any form that was over 0.04 eV lower with no O–O or metal–metal bond. A wider search can still find lower ones. A sputtered or ALD film isn't made so, and its structure may differ.", "known_errors": "At 34 sites r²SCAN's search was repeated with twice the effort and another seed. Of their 50 lowest barriers, 37 stayed within 0.05 eV. The rest moved by a median of 24%, and three several-fold, mostly as the defect began in another form. At the full cutoff and with opposite finite differences, 12 hops' r²SCAN prefactors moved by 0.08 of a decade (root mean square; 20%), but the harmonic approximation itself wasn't tested. Converged again in cells eight times as large, in r²SCAN at the lower cutoff, 61 barriers moved by 0.10 eV (root mean square; 12% of their mean), and most where the defect rearranges the film widely. Nine more had saddles whose filled level lay over r²SCAN's conduction edge or within 0.3 eV of it, and at least four of those ionised. Even with their electrons kept at the defect, the nine fell by 25% on average (17% in HSE06 at those structures), and two by over 75%. At the same structures, 31 r²SCAN barriers differed in VASP by 0.05 eV (root mean square; 6%). Against the RPA at the same structures, 36 barriers of defects with H were on average 12% lower in r²SCAN, and 7 to 8% in HSE06 and DD-PBE0, while HISS's scattered by 12%. For 24 of bare vacancies, the root mean square difference was 5% in HSE06 and DD-PBE0, 10% in r²SCAN and 14% in HISS.", "lab_check": "We found no measured barrier or rate that is known to be this defect's, so these values are unchecked. Models of films' anneals and transistors' drift that were built on like calculations have missed their tests against measurements.", "cell": {"atoms": "In40 Ga8 Zn24 O96", "side_Å": 13.02, "film's_density_g/cm³": 6.31}, "site": "cell 4, site 101 (In2GaZn), an O that was chosen at random, apart from its cell's others", "charges": [{"charge": "+1", "start": {"vacant_O_site_in_the_perfect_film": {"its_metals_(and_how_many_O_each_has)": "Ga at 1.89 Å (4 O), In at 2.09 Å (5 O), In at 2.19 Å (6 O), Zn at 2.42 Å (5 O)", "Bader_charge_e": -1.3, "electron's_potential_energy_over_the_mean_at_O_eV": -0.21}, "hydrogen_is": "H on metal", "hydrogen": [{"nearest_O_Å": 2.578, "its_metals": "In at 1.84 Å (4 O), In at 1.98 Å (5 O)", "Bader_charge_e": -0.44}]}, "search": "36 relaxations at neighbouring places, 29 NEBs and 41 saddles", "hops": [{"hop": "from H on metal to a hydroxyl", "saddles_on_the_way": 1, "H_moves_Å": [1.92], "film's_change": {"furthest_move": "Zn by 0.63 Å", "move_over_0.5_Å": "1 Zn, 1 In and 1 O", "bonds_broken": "2 In–O and 1 Zn–O", "bonds_made": "1 In–O and 1 Zn–O"}, "saddle": {"its_unstable_mode_moves_most": "H", "hydrogen": [{"nearest_O_Å": 1.464, "its_metals": "In at 2.17 Å (5 O), Zn at 2.19 Å (4 O), In at 2.20 Å (4 O)", "Bader_charge_e": -0.08}], "atoms_within_3.5_Å_of_the_moving_H_xyz": "H 0.00 0.00 0.00; O 0.62 1.31 0.22; In -2.09 0.31 -0.49; Zn 0.88 0.44 1.96; In -0.08 -2.17 0.40; O -0.96 0.16 -2.46; O 1.10 -1.49 2.14; Ga 0.77 -0.30 -2.80; O -1.98 2.38 0.71; O 2.21 0.70 -2.35; In 2.72 1.78 -0.65; In -0.16 3.34 -0.01; O -3.10 -0.11 1.30; O -0.64 0.80 3.27; O 3.35 0.27 0.71; O 0.98 -2.12 -2.54", "imaginary_wavenumber_cm⁻¹": 1342}, "end": {"hydrogen_is": "a hydroxyl", "hydrogen": [{"nearest_O_Å": 0.971, "next_O_Å": 2.64, "between_those_O_Å": 3.55, "nearest_O's_metals": "Zn at 2.01 Å (4 O), In at 2.23 Å (5 O), In at 2.35 Å (6 O)", "Bader_charge_e": 0.53}], "trapped_electrons": {"of_the_highest_filled_level": "In with 3 O has 21% (and gains 0.68 e), In with 5 O has 12% (and gains 0.43 e)", "closest_of_those_metals": "In–In at 2.98 Å, against 3.79 in the perfect film"}}, "end_over_the_start_eV": {"r²SCAN": -0.11, "HSE06": -0.28, "DD-PBE0": -0.27, "HISS": -0.19}, "barrier_eV": {"r²SCAN": 0.96, "HSE06": 0.98, "DD-PBE0": 1.0, "HISS": 1.23}, "barrier's_range_across_methods": {"eV": 0.27, "percent_of_their_mean": 26}, "zero-point_change_eV": -0.09, "rates": {"100 °C": {"prefactor_THz": 1900.0, "log10_of_the_rate_per_second": {"r²SCAN": 2.3, "HSE06": 2.0, "DD-PBE0": 1.7, "HISS": -1.3}, "range_in_decades": 3.6, "H's_rate_over_D's": 4.8}, "250 °C": {"prefactor_THz": 510.0, "log10_of_the_rate_per_second": {"r²SCAN": 5.5, "HSE06": 5.2, "DD-PBE0": 5.1, "HISS": 2.9}, "range_in_decades": 2.6, "H's_rate_over_D's": 2.3}, "400 °C": {"prefactor_THz": 320.0, "log10_of_the_rate_per_second": {"r²SCAN": 7.3, "HSE06": 7.1, "DD-PBE0": 7.0, "HISS": 5.3}, "range_in_decades": 2.0, "H's_rate_over_D's": 1.9}}}, {"hop": "from H on metal to a hydroxyl", "saddles_on_the_way": 1, "H_moves_Å": [2.64], "film's_change": {"furthest_move": "Zn by 0.61 Å", "move_over_0.5_Å": "2 Zn and 1 In", "bonds_broken": "3 In–O and 1 Zn–O", "bonds_made": "2 In–O and 3 Zn–O"}, "saddle": {"its_unstable_mode_moves_most": "H", "hydrogen": [{"nearest_O_Å": 1.503, "its_metals": "In at 1.97 Å (3 O), In at 2.09 Å (6 O)", "Bader_charge_e": -0.06}], "atoms_within_3.5_Å_of_the_moving_H_xyz": "H 0.00 0.00 0.00; O -1.27 0.17 -0.79; In 1.51 -0.71 1.04; In 0.01 2.07 0.28; Zn -0.23 0.11 -2.44; O 0.92 1.67 -1.78; O -1.22 1.44 1.93; O 1.41 -2.51 0.04; O 0.24 -1.11 2.67; Zn -2.97 -0.62 -0.20; In -1.73 -0.59 2.93; O 2.85 -0.64 -1.89; O 0.30 -1.66 -3.05", "imaginary_wavenumber_cm⁻¹": 1150}, "end": {"hydrogen_is": "a hydroxyl", "hydrogen": [{"nearest_O_Å": 0.967, "next_O_Å": 2.49, "between_those_O_Å": 3.22, "nearest_O's_metals": "Zn at 2.01 Å (4 O), Zn at 2.03 Å (5 O), In at 2.44 Å (6 O)", "Bader_charge_e": 0.56}], "trapped_electrons": {"of_the_highest_filled_level": "In with 3 O has 22% (and gains 0.66 e), In with 5 O has 13% (and gains 0.42 e)", "closest_of_those_metals": "In–In at 3.03 Å, against 3.79 in the perfect film"}}, "end_over_the_start_eV": {"r²SCAN": -0.12, "HSE06": -0.16, "DD-PBE0": -0.14, "HISS": 0.09}, "barrier_eV": {"r²SCAN": 1.33, "HSE06": 1.37, "DD-PBE0": 1.39, "HISS": 1.63}, "barrier's_range_across_methods": {"eV": 0.3, "percent_of_their_mean": 21}, "zero-point_change_eV": -0.08, "rates": {"100 °C": {"prefactor_THz": 3400.0, "log10_of_the_rate_per_second": {"r²SCAN": -2.4, "HSE06": -3.0, "DD-PBE0": -3.3, "HISS": -6.4}, "range_in_decades": 4.0, "H's_rate_over_D's": 3.0}, "250 °C": {"prefactor_THz": 1400.0, "log10_of_the_rate_per_second": {"r²SCAN": 2.3, "HSE06": 1.9, "DD-PBE0": 1.7, "HISS": -0.5}, "range_in_decades": 2.9, "H's_rate_over_D's": 2.0}, "400 °C": {"prefactor_THz": 1000.0, "log10_of_the_rate_per_second": {"r²SCAN": 5.0, "HSE06": 4.7, "DD-PBE0": 4.6, "HISS": 2.8}, "range_in_decades": 2.2, "H's_rate_over_D's": 1.7}}}, {"hop": "H moves among the metals", "saddles_on_the_way": 1, "H_moves_Å": [2.96], "film's_change": {"furthest_move": "Zn by 0.54 Å", "move_over_0.5_Å": "1 Zn, 1 In and 1 O", "bonds_broken": "1 Zn–O", "bonds_made": "1 Zn–O"}, "saddle": {"its_unstable_mode_moves_most": "H", "hydrogen": [{"nearest_O_Å": 2.227, "its_metals": "Zn at 1.81 Å (4 O), In at 2.25 Å (5 O)", "Bader_charge_e": -0.37}], "atoms_within_3.5_Å_of_the_moving_H_xyz": "H 0.00 0.00 0.00; Zn 1.46 1.05 -0.21; O 0.23 1.80 1.29; In 0.02 -0.16 2.25; O 2.12 -0.90 -0.07; O -0.72 -2.16 -0.51; O -2.20 0.65 -0.88; Zn -1.37 2.06 0.31; In 1.16 -2.20 -1.40; In -2.54 -1.36 0.06; O -2.04 -0.69 2.13; In -1.24 1.19 -2.63; O 1.42 2.07 -1.89; O 0.62 -2.47 2.15", "imaginary_wavenumber_cm⁻¹": 577}, "end": {"hydrogen_is": "H on metal", "hydrogen": [{"nearest_O_Å": 2.207, "its_metals": "In at 1.73 Å (4 O), In at 2.39 Å (6 O)", "Bader_charge_e": -0.33}]}, "end_over_the_start_eV": {"r²SCAN": 2.16, "HSE06": 2.07, "DD-PBE0": 2.07, "HISS": 2.1}, "barrier_eV": {"r²SCAN": 2.54, "HSE06": 2.58, "DD-PBE0": 2.6, "HISS": 2.79}, "barrier's_range_across_methods": {"eV": 0.24, "percent_of_their_mean": 9}, "zero-point_change_eV": -0.06, "rates": {"100 °C": {"prefactor_THz": 1100.0, "log10_of_the_rate_per_second": {"r²SCAN": -19.3, "HSE06": -19.9, "DD-PBE0": -20.1, "HISS": -22.6}, "range_in_decades": 3.3, "H's_rate_over_D's": 1.9}, "250 °C": {"prefactor_THz": 790.0, "log10_of_the_rate_per_second": {"r²SCAN": -9.6, "HSE06": -10.0, "DD-PBE0": -10.1, "HISS": -12.0}, "range_in_decades": 2.3, "H's_rate_over_D's": 1.6}, "400 °C": {"prefactor_THz": 680.0, "log10_of_the_rate_per_second": {"r²SCAN": -4.2, "HSE06": -4.5, "DD-PBE0": -4.6, "HISS": -6.0}, "range_in_decades": 1.8, "H's_rate_over_D's": 1.5}}, "notes": ["At the saddle, relaxing in HSE06 led to another structure, with a move of 0.6 Å, so that has no value."]}], "notes": ["At the start, relaxing in HSE06 led to another structure, with a move of 0.6 Å, so that has no value."]}], "note_on_the_runs": "A run of rough relaxations has up to four, with the time of all and the steps of the longest.", "run_times": ["rough r²SCAN relaxations of a search, in our DFT code, 9 runs (168 atoms): 337 to 542 s each on 8 vCPUs (AMD EPYC, Intel Xeon).", "rough r²SCAN bands, with their saddles and descents, in our DFT code, 29 runs (168 atoms): 123 to 1,553 s each on 8 vCPUs (AMD EPYC, Intel Xeon).", "r²SCAN saddle search and single point, in our DFT code, 3 runs (168 atoms): 205 to 349 s each on 8 vCPUs (AMD EPYC, Intel Xeon).", "single points in HSE06, DD-PBE0, HISS, with the search for lower states, in our DFT code, 6 runs (168 atoms): 38 to 95 s each on one H200.", "HSE06 saddle search and single point, in our DFT code, 3 runs (168 atoms): 30 to 47 s each on one H200.", "r²SCAN relaxation and single point, in our DFT code, 3 runs (168 atoms): 159 to 272 s each on 8 vCPUs (AMD EPYC, Intel Xeon).", "HSE06 relaxation and single point, in our DFT code, 3 runs (168 atoms): 21 to 29 s each on one H200.", "the whole cell's rough r²SCAN force constants, by finite differences, in our DFT code, 4 runs (168 atoms): 172 to 183 s each on one H200."]}